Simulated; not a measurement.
{"formula": "FrNbF6", "space_group": "P4_2/mcm", "property": "band gap", "method": {"name": "HSE06, without phonons or spin–orbit coupling, but for the values that name the coupling", "program": "dft", "known_error": "We have no test on such crystals, and in our tests on other compounds of early transition metals HSE06 was usually wider than the measured gap, mostly an edge of absorption, by 0.4 to 1.0 eV."}, "notes": ["The change that spin–orbit coupling makes to the gap is from HSE06 made self-consistent with it.", "The remaining notes are on the crystal's structure and ground state.", "Rough estimates, from structures that learned potentials relaxed, put some other structures of this formula higher, and DFT didn't calculate them.", "Nearly all the compounds of Fr from which the hull is built are copies of like elements' compounds, so a missing competing phase is likelier than usual."], "structure": {"cell": {"a": 5.792, "c": 10.438}, "sites": [["Fr", "2b", 0, 0, 0.25], ["Nb", "2c", 0.5, 0.5, 0], ["F", "4i", 0.2665, 0.2665, 0], ["F", "8o", 0.3355, 0.3355, 0.3714]], "relaxed_in": "r²SCAN", "starting_structure": "a guess, made by putting other elements into another crystal's structure, with its cell estimated from like compounds, by learned potentials and a fit to DFT's volumes"}, "values": {"band_gap_eV": 7.57, "gap_type": "indirect, but nearly direct", "valence_top_at": "X", "conduction_bottom_at": "Γ", "least_direct_gap_eV": 7.6, "least_direct_gap_at": "X", "band_gap_with_spin_orbit_eV": 7.03, "least_direct_gap_with_spin_orbit_eV": 7.05}, "ground_state": {"method": "r²SCAN", "program": "dft", "energy_above_hull_meV_per_atom": 0, "band_gap_eV": 6.16, "band_gap_with_spin_orbit_eV": 5.93, "magnetic_order": "none"}, "run_times": {"this_property": ["HSE06 single point with band energies, 2 runs (16 atoms, 18 k-points): 12 s (bands at 2 k-points) and 30 s (bands at 6 k-points) on 16 vCPUs (AMD EPYC).", "HSE06+SOC single point with band energies (16 atoms, 18 k-points, bands at 2 k-points): 7.0 min on 32 vCPUs (AMD EPYC).", "Together these used 3.9 vCPU-hours."]}}